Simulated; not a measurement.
{"material": "Pmc2₁ ScAlN₂(110) [wurtzite (10-10)] on Fd-3m Lu₂Ti₂O₇(110)", "family": "junctions of semiconductors and insulators", "design": {"substrate": "Lu2Ti2O7", "film": "ScAlN2", "fit": 1}, "method": "One abrupt interface between two stoichiometric slabs in vacuum, at 0 K, with the film strained to the substrate. Indices are on the axes of each space group's standard setting. Each crystal was relaxed beforehand in r²SCAN+rVV10 in VASP. The learned potential PET-MAD ranked its faces and endings, and with D3 chose the arrangement, and but for magnetic metals and some other magnets set the film's thinning and inner displacements and each slab's far face, which DFT holds as they are. r²SCAN+rVV10 in our DFT code (PAW, 480 eV, dipole correction) relaxed up to 6 Å on each side of the interface, and the same atoms of each slab alone, for up to three pairs of endings. The values are those of the pair with the highest work of separation less the cost of its two cuts, which is the potential's less what the bare slabs gain in DFT. Band edges are those of the unstrained bulk crystals in HSE06, plus any spin–orbit shift from r²SCAN in VASP, lined up by the atoms' potentials in each slab's middle, and followed to the interface along any field there.", "check_against_measurements": {"summary": "The valence offsets were compared with published measurements on 103 pairs, whatever face was measured, and the conduction offsets on 40, many of them derived from measured gaps. They were 0.91 and 0.93 eV off (root mean square). Half of the valence offsets were within 0.38 eV, but 19 missed by over 1 eV, and the worst by 3.9 eV. Sorted afterwards, those with a face that is said to be made neutral by a partly filled plane, or with a warning of a field, did no better than predicting no change, and those with a gap of over 6 eV were about 1.2 eV off. The work and the dipole are unchecked. About a fifth of the library was added after this comparison: most of its magnets, ordered alloys and semimetals, every crystal of over 24 atoms, and those with Pr, Nd or a noble gas.", "properties": {"valence offset": {"bar": "missed, with a mean error in a change of 0.92 eV, against a bar of 0.35 and 1.76 for predicting no change", "least_change_taken_as_resolved": "0.95 eV"}, "conduction offset": {"bar": "missed, with a mean error in a change of 0.70 eV, against a bar of 0.35 and 1.42 for predicting no change", "least_change_taken_as_resolved": "0.95 eV"}}}, "known_limit": "Where our DFT code holds a lanthanide's 4f shell in the core, it uses pslibrary's PAW files with an added f projector. That projector was set by agreement with VASP, so a repeat in VASP isn't wholly independent.", "warnings": ["The 4f electrons of Lu are held in the core, as for a trivalent atom, by pslibrary's PAW files with an added f projector that was set by agreement with VASP.", "ScAlN₂ is a small ordered cell, which stands for a crystal whose mixed atoms are usually disordered. Its gap and band edges may differ from a random one's by a few tenths of an eV.", "Nothing tests how far the two crystals would react in time, or whether this interface could be grown. Other faces, endings or oxygen contents can give very different values."], "caution": "Some of these results are doubtful; see the notes after them.", "substrate": {"formula": "Lu2Ti2O7", "space_group": "Fd-3m", "lattice_lengths_A": [9.937, 9.937, 9.937], "face": "(110)", "cells_in_the_ending": 1, "outer_planes_before_relaxing": "LuTiO₂, O₂ at 0.6 Å, Lu₂Ti₂O₆ at 2.0 Å (the cut goes through a plane of Lu₂Ti₂O₄, and leaves it partly filled, with LuTiO₂)", "on_the_relaxed_bare_face": "each element's outermost atom lies at a depth of 0.0 Å for O, 0.3 Å for Ti and 0.3 Å for Lu", "hse06_gap_eV": 4.27, "r2scan_rvv10_gap_without_spin_orbit_coupling_eV": 3.05, "spin_orbit_coupling_included": true, "bare_ionisation_energy_eV": 7.09, "bare_electron_affinity_eV": 2.82}, "film": {"formula": "ScAlN2", "space_group": "Pmc2_1", "lattice_lengths_A": [3.322, 5.916, 4.934], "face": "(110)", "cells_in_the_ending": 1, "outer_planes_before_relaxing": "ScAlN₂, ScAlN₂ at 1.0 Å, ScAlN₂ at 3.0 Å", "on_the_relaxed_bare_face": "each element's outermost atom lies at a depth of 0.0 Å for Sc, 0.0 Å for N and 0.4 Å for Al", "note": "The lattice lengths are the unstrained crystal's, and the bare levels the strained film's.", "hse06_gap_eV": 4.21, "r2scan_rvv10_gap_without_spin_orbit_coupling_eV": 3.37, "spin_orbit_coupling_included": false, "bare_ionisation_energy_eV": 5.21, "bare_electron_affinity_eV": 1.0}, "fit": "2 cells of ScAlN₂(110) on 1 of Lu₂Ti₂O₇(110), with [1-10] along [1-10], in 69.8 Å² and 244 atoms; the film is strained by +3.6% and +0.7% in the plane and −2.8% along its normal", "values": {"valence_offset_eV": 1.99, "conduction_offset_eV": 1.92, "work_of_separation_J_per_m2": 1.64, "shortest_distance_across_A": 1.81, "interface_dipole_eV": 0.1, "alignment": "staggered (type II), with the lower conduction edge in Lu₂Ti₂O₇ and the higher valence edge in ScAlN₂"}, "standard_errors": {}, "definitions": {"valence_offset_eV": "The film's valence edge less the substrate's.", "conduction_offset_eV": "The film's conduction edge less the substrate's.", "work_of_separation_J_per_m2": "The energy to part the interface into two relaxed slabs, with the film still strained.", "shortest_distance_across_A": "The shortest distance between an atom of the substrate and one of the film.", "interface_dipole_eV": "How far joining raises the film's levels against the substrate's, from where a common vacuum level puts them."}, "search": ["the learned potential PET-MAD, with D3's dispersion, relaxed 32 placings, and has a work of separation of 1.72 J/m² for this one", "Lu₂Ti₂O₇ ends, before relaxing and in one cell of its face, in LuTiO₂, O₂ at 0.6 Å, Lu₂Ti₂O₆ at 2.0 Å (the cut goes through a plane of Lu₂Ti₂O₄, and leaves it partly filled, with LuTiO₂)", "ScAlN₂ ends, before relaxing and in one cell of its face, in ScAlN₂, ScAlN₂ at 1.0 Å, ScAlN₂ at 3.0 Å", "ScAlN₂'s indices are on its ordered cell's axes, and its (110) is the (10-10) face of its parent wurtzite"], "other_endings": [], "bonding": "shortest distance across 1.81 Å (Al–O, the film's atom first); contacts within 1.17 times their covalent radii and 0.7 Å of both atoms' shortest: Al–O 1.4 per nm² at 1.81 Å, N–Ti 1.4 per nm² at 1.87 Å, Sc–O 1.4 per nm² at 2.03 Å, N–Lu 1.4 per nm² at 2.17 Å", "structure": {"cell_A": [[7.027, 0.0, 0.0], [0.0, 9.937, 0.0], [0.0, 0.0, 56.0]], "symbols": "O O Lu Ti O O Lu Lu Ti Ti O O O O O O O O O O Lu Lu Ti Ti O O O O Lu Lu Ti Ti O O O O O O O O O O Lu Lu Ti Ti O O O O Lu Lu Ti Ti O O O O O O O O O O Lu Lu Ti Ti O O O O Lu Lu Ti Ti O O O O O O O O O O Lu Lu Ti Ti O O O O Lu Lu Ti Ti O O O O O O O O O O Lu Lu Ti Ti O O O O Lu Lu Ti Ti O O O O O O O O Lu Ti O O N Sc Al N N Al Sc N N Sc Al N N Al Sc N N Sc Al N N Al Sc N N Sc Al N N Al Sc N N Sc Al N N Al Sc N N Sc Al N N Al Sc N N Sc Al N N Al Sc N N Sc Al N N Al Sc N N Sc Al N N Al Sc N N Sc Al N N Al Sc N N Sc Al N N Al Sc N N Sc Al N N Al Sc N N Sc Al N N Al Sc N N Sc Al N N Al Sc N", "substrate_atoms": 132, "positions_from_the_learned_potential_A": [[1.92, 7.41, 7.55], [5.1, 7.41, 7.55], [7.02, 8.84, 7.88], [3.51, 8.39, 7.84], [4.9, 9.9, 8.02], [2.13, 9.89, 8.02], [5.26, 6.29, 9.52], [1.76, 6.29, 9.52], [5.19, 1.1, 9.46], [1.84, 1.09, 9.47], [7.02, 7.7, 9.59], [3.51, 5.11, 9.49], [3.51, 1.99, 9.36], [0.0, 0.98, 8.99], [3.51, 7.9, 9.57], [7.02, 4.83, 9.37], [5.1, 9.93, 10.91], [5.56, 2.56, 10.8], [1.47, 2.56, 10.79], [1.92, 9.93, 10.91], [3.51, 3.63, 10.95], [0.0, 8.56, 11.5], [3.51, 8.68, 11.39], [7.03, 3.84, 10.92], [2.08, 7.5, 11.63], [1.42, 5.02, 11.56], [5.6, 5.02, 11.56], [4.95, 7.5, 11.63], [1.7, 1.4, 13.0], [5.33, 1.4, 12.99], [1.77, 6.14, 13.04], [5.27, 6.14, 13.04], [3.51, 2.57, 12.94], [7.02, 0.06, 13.07], [0.0, 7.04, 13.06], [3.51, 5.46, 13.07], [7.03, 2.93, 12.99], [3.51, 9.61, 12.98], [1.47, 4.97, 14.5], [2.05, 7.45, 14.5], [4.98, 7.45, 14.5], [5.56, 4.97, 14.5], [0.0, 8.69, 14.79], [3.51, 3.73, 14.79], [0.0, 3.73, 14.79], [3.51, 8.69, 14.79], [5.56, 2.48, 15.08], [4.98, 0.0, 15.08], [2.05, 0.0, 15.08], [1.47, 2.48, 15.08], [5.27, 6.21, 16.55], [1.76, 6.21, 16.55], [5.27, 1.24, 16.55], [1.76, 1.24, 16.55], [0.0, 7.45, 16.55], [3.51, 4.97, 16.55], [3.51, 2.08, 16.55], [0.0, 0.41, 16.55], [3.51, 7.86, 16.55], [0.0, 4.56, 16.55], [4.98, 0.0, 18.01], [5.56, 2.48, 18.01], [1.47, 2.48, 18.01], [2.05, 0.0, 18.01], [3.51, 3.73, 18.3], [0.0, 8.69, 18.3], [3.51, 8.69, 18.3], [0.0, 3.73, 18.3], [2.05, 7.45, 18.59], [1.47, 4.97, 18.59], [5.56, 4.97, 18.59], [4.98, 7.45, 18.59], [1.76, 1.24, 20.06], [5.27, 1.24, 20.06], [1.76, 6.21, 20.06], [5.27, 6.21, 20.06], [3.51, 2.48, 20.06], [0.0, 0.0, 20.06], [0.0, 7.04, 20.06], [3.51, 5.38, 20.06], [0.0, 2.89, 20.06], [3.51, 9.53, 20.06], [1.47, 4.97, 21.53], [2.05, 7.45, 21.53], [4.98, 7.45, 21.53], [5.56, 4.97, 21.53], [0.0, 8.69, 21.82], [3.51, 3.73, 21.82], [0.0, 3.73, 21.82], [3.51, 8.69, 21.82], [5.56, 2.48, 22.1], [4.98, 0.0, 22.1], [2.05, 0.0, 22.1], [1.47, 2.48, 22.1], [5.27, 6.26, 23.54], [1.79, 6.3, 23.52], [5.26, 1.21, 23.53], [1.75, 1.2, 23.54], [0.0, 7.5, 23.6], [3.51, 5.0, 23.54], [3.5, 2.06, 23.54], [7.01, 0.43, 23.58], [3.54, 7.84, 23.66], [0.02, 4.63, 23.67], [4.9, 0.03, 24.99], [5.56, 2.54, 24.95], [1.41, 2.51, 24.98], [2.09, 9.93, 24.97], [3.49, 3.58, 25.13], [7.02, 8.85, 25.36], [3.54, 8.77, 25.6], [6.98, 3.66, 25.38], [1.97, 7.5, 25.82], [1.63, 4.93, 25.87], [5.44, 5.01, 25.75], [5.19, 7.6, 25.92], [1.71, 1.28, 27.0], [5.18, 1.23, 27.13], [1.83, 6.18, 27.14], [5.46, 6.17, 27.16], [3.45, 2.68, 26.97], [6.98, 0.1, 27.04], [0.18, 6.83, 27.8], [3.67, 6.12, 27.72], [6.9, 2.95, 27.11], [3.44, 9.7, 27.15], [1.74, 4.85, 28.81], [5.79, 4.81, 28.56], [3.85, 3.89, 28.73], [0.33, 3.69, 28.94], [4.68, 1.83, 29.09], [1.29, 2.01, 28.97], [6.14, 1.2, 48.26], [6.09, 9.17, 48.45], [2.48, 9.3, 48.09], [2.36, 1.11, 48.43], [0.87, 8.57, 47.63], [0.81, 6.66, 47.58], [4.18, 1.64, 47.64], [4.19, 8.79, 47.56], [0.87, 1.32, 45.62], [0.78, 9.1, 45.6], [4.21, 9.21, 45.64], [4.08, 1.15, 45.63], [2.63, 8.6, 44.84], [2.54, 6.71, 44.76], [5.92, 1.64, 44.8], [5.87, 8.79, 44.76], [2.58, 1.35, 42.86], [2.53, 9.11, 42.85], [5.93, 9.2, 42.87], [5.82, 1.15, 42.81], [4.36, 8.62, 42.01], [4.26, 6.72, 41.95], [0.62, 1.65, 41.97], [0.57, 8.79, 41.95], [4.26, 1.35, 40.05], [4.21, 9.11, 40.03], [0.59, 9.2, 40.05], [0.48, 1.15, 39.99], [6.04, 8.62, 39.2], [5.94, 6.72, 39.14], [2.31, 1.65, 39.15], [2.26, 8.79, 39.14], [5.95, 1.35, 37.23], [5.9, 9.11, 37.22], [2.27, 9.2, 37.24], [2.17, 1.15, 37.18], [0.7, 8.62, 36.38], [0.6, 6.72, 36.32], [3.99, 1.65, 36.34], [3.94, 8.79, 36.32], [0.66, 1.36, 34.43], [0.61, 9.12, 34.38], [3.99, 9.19, 34.44], [3.89, 1.15, 34.38], [2.44, 8.59, 33.59], [2.28, 6.72, 33.53], [5.74, 1.68, 33.57], [5.67, 8.75, 33.6], [2.42, 1.29, 31.64], [2.41, 9.06, 31.58], [5.69, 9.17, 31.66], [5.65, 1.11, 31.65], [4.2, 8.53, 30.79], [4.03, 6.78, 31.08], [0.52, 1.31, 30.7], [0.4, 8.83, 30.91], [6.14, 6.17, 48.26], [6.09, 4.2, 48.45], [2.48, 4.34, 48.09], [2.36, 6.08, 48.43], [0.87, 3.6, 47.63], [0.81, 1.69, 47.58], [4.18, 6.61, 47.64], [4.19, 3.82, 47.56], [0.87, 6.29, 45.62], [0.78, 4.13, 45.6], [4.21, 4.24, 45.64], [4.08, 6.12, 45.63], [2.63, 3.64, 44.84], [2.54, 1.74, 44.76], [5.92, 6.61, 44.8], [5.87, 3.82, 44.76], [2.58, 6.32, 42.86], [2.53, 4.14, 42.85], [5.93, 4.23, 42.87], [5.82, 6.12, 42.81], [4.36, 3.65, 42.01], [4.26, 1.75, 41.95], [0.62, 6.62, 41.97], [0.57, 3.82, 41.95], [4.26, 6.32, 40.05], [4.21, 4.14, 40.03], [0.59, 4.23, 40.05], [0.48, 6.12, 39.99], [6.04, 3.65, 39.2], [5.94, 1.75, 39.14], [2.31, 6.62, 39.15], [2.26, 3.82, 39.14], [5.95, 6.32, 37.23], [5.9, 4.14, 37.22], [2.27, 4.23, 37.24], [2.17, 6.12, 37.18], [0.7, 3.65, 36.38], [0.6, 1.75, 36.32], [3.99, 6.62, 36.34], [3.94, 3.82, 36.32], [0.65, 6.29, 34.44], [0.59, 4.12, 34.41], [3.97, 4.24, 34.42], [3.89, 6.13, 34.33], [2.41, 3.65, 33.54], [2.34, 1.75, 33.5], [5.78, 6.61, 33.54], [5.65, 3.86, 33.56], [2.26, 6.34, 31.59], [2.18, 4.14, 31.56], [5.64, 4.22, 31.66], [5.71, 6.12, 31.49], [4.03, 3.7, 30.88], [4.14, 1.77, 30.81], [0.39, 6.87, 30.42], [0.18, 3.56, 30.83]], "relaxed_positions_A": [[1.92, 7.41, 7.55], [5.1, 7.41, 7.55], [7.02, 8.84, 7.88], [3.51, 8.39, 7.84], [4.9, 9.9, 8.02], [2.13, 9.89, 8.02], [5.26, 6.29, 9.52], [1.76, 6.29, 9.52], [5.19, 1.1, 9.46], [1.84, 1.09, 9.47], [7.02, 7.7, 9.59], [3.51, 5.11, 9.49], [3.51, 1.99, 9.36], [0.0, 0.98, 8.99], [3.51, 7.9, 9.57], [7.02, 4.83, 9.37], [5.1, 9.93, 10.91], [5.56, 2.56, 10.8], [1.47, 2.56, 10.79], [1.92, 9.93, 10.91], [3.51, 3.63, 10.95], [0.0, 8.56, 11.5], [3.51, 8.68, 11.39], [7.03, 3.84, 10.92], [2.08, 7.5, 11.63], [1.42, 5.02, 11.56], [5.6, 5.02, 11.56], [4.95, 7.5, 11.63], [1.7, 1.4, 13.0], [5.33, 1.4, 12.99], [1.77, 6.14, 13.04], [5.27, 6.14, 13.04], [3.51, 2.57, 12.94], [7.02, 0.06, 13.07], [0.0, 7.04, 13.06], [3.51, 5.46, 13.07], [7.03, 2.93, 12.99], [3.51, 9.61, 12.98], [1.47, 4.97, 14.5], [2.05, 7.45, 14.5], [4.98, 7.45, 14.5], [5.56, 4.97, 14.5], [0.0, 8.69, 14.79], [3.51, 3.73, 14.79], [0.0, 3.73, 14.79], [3.51, 8.69, 14.79], [5.56, 2.48, 15.08], [4.98, 0.0, 15.08], [2.05, 0.0, 15.08], [1.47, 2.48, 15.08], [5.27, 6.21, 16.55], [1.76, 6.21, 16.55], [5.27, 1.24, 16.55], [1.76, 1.24, 16.55], [0.0, 7.45, 16.55], [3.51, 4.97, 16.55], [3.51, 2.08, 16.55], [0.0, 0.41, 16.55], [3.51, 7.86, 16.55], [0.0, 4.56, 16.55], [4.98, 0.0, 18.01], [5.56, 2.48, 18.01], [1.47, 2.48, 18.01], [2.05, 0.0, 18.01], [3.51, 3.73, 18.3], [0.0, 8.69, 18.3], [3.51, 8.69, 18.3], [0.0, 3.73, 18.3], [2.05, 7.45, 18.59], [1.47, 4.97, 18.59], [5.56, 4.97, 18.59], [4.98, 7.45, 18.59], [1.76, 1.24, 20.06], [5.27, 1.24, 20.06], [1.76, 6.21, 20.06], [5.27, 6.21, 20.06], [3.51, 2.48, 20.06], [0.0, 0.0, 20.06], [0.0, 7.04, 20.06], [3.51, 5.38, 20.06], [0.0, 2.89, 20.06], [3.51, 9.53, 20.06], [1.47, 4.97, 21.53], [2.05, 7.45, 21.53], [4.98, 7.45, 21.53], [5.56, 4.97, 21.53], [0.0, 8.69, 21.82], [3.51, 3.73, 21.82], [0.0, 3.73, 21.82], [3.51, 8.69, 21.82], [5.56, 2.48, 22.1], [4.98, 0.0, 22.1], [2.05, 0.0, 22.1], [1.47, 2.48, 22.1], [5.26, 6.28, 23.55], [1.8, 6.31, 23.54], [5.26, 1.2, 23.54], [1.74, 1.19, 23.55], [0.01, 7.49, 23.57], [3.52, 5.01, 23.51], [3.5, 2.07, 23.52], [7.01, 0.4, 23.57], [3.54, 7.84, 23.61], [0.01, 4.63, 23.63], [4.89, 0.04, 24.99], [5.56, 2.54, 24.93], [1.41, 2.5, 24.98], [2.09, 9.93, 24.97], [3.5, 3.58, 25.09], [7.03, 8.82, 25.35], [3.53, 8.77, 25.6], [6.98, 3.66, 25.35], [1.98, 7.51, 25.72], [1.66, 4.94, 25.74], [5.41, 5.01, 25.67], [5.17, 7.58, 25.79], [1.7, 1.31, 26.96], [5.17, 1.25, 27.1], [1.81, 6.16, 27.06], [5.44, 6.16, 27.09], [3.46, 2.69, 26.92], [6.98, 0.15, 26.95], [0.15, 6.85, 27.58], [3.64, 6.13, 27.62], [6.9, 2.96, 27.07], [3.43, 9.73, 27.13], [1.73, 4.86, 28.68], [5.76, 4.82, 28.48], [3.83, 3.91, 28.68], [0.31, 3.71, 28.92], [4.72, 1.88, 29.05], [1.3, 2.04, 28.93], [6.15, 1.22, 48.26], [6.1, 9.19, 48.45], [2.49, 9.33, 48.09], [2.37, 1.13, 48.43], [0.88, 8.59, 47.63], [0.82, 6.68, 47.58], [4.19, 1.66, 47.64], [4.2, 8.81, 47.56], [0.88, 1.34, 45.62], [0.79, 9.12, 45.6], [4.22, 9.23, 45.64], [4.1, 1.17, 45.63], [2.64, 8.63, 44.84], [2.55, 6.73, 44.76], [5.93, 1.66, 44.8], [5.88, 8.81, 44.76], [2.59, 1.37, 42.86], [2.54, 9.13, 42.85], [5.94, 9.22, 42.87], [5.84, 1.17, 42.81], [4.37, 8.64, 42.01], [4.27, 6.74, 41.95], [0.64, 1.67, 41.97], [0.58, 8.81, 41.95], [4.27, 1.37, 40.05], [4.23, 9.13, 40.03], [0.6, 9.22, 40.05], [0.49, 1.17, 39.99], [6.05, 8.64, 39.2], [5.96, 6.74, 39.14], [2.32, 1.67, 39.15], [2.27, 8.81, 39.14], [5.96, 1.37, 37.23], [5.91, 9.13, 37.22], [2.28, 9.22, 37.24], [2.18, 1.17, 37.18], [0.71, 8.64, 36.38], [0.61, 6.74, 36.32], [4.0, 1.67, 36.34], [3.95, 8.81, 36.32], [0.68, 1.37, 34.42], [0.63, 9.14, 34.38], [4.01, 9.22, 34.45], [3.91, 1.18, 34.38], [2.47, 8.62, 33.58], [2.31, 6.75, 33.54], [5.76, 1.68, 33.56], [5.69, 8.79, 33.59], [2.45, 1.34, 31.61], [2.45, 9.11, 31.58], [5.71, 9.21, 31.66], [5.68, 1.15, 31.62], [4.23, 8.54, 30.78], [4.06, 6.8, 31.1], [0.55, 1.32, 30.68], [0.43, 8.87, 30.93], [6.15, 6.19, 48.26], [6.1, 4.22, 48.45], [2.49, 4.36, 48.09], [2.37, 6.1, 48.43], [0.88, 3.62, 47.63], [0.82, 1.71, 47.58], [4.19, 6.63, 47.64], [4.2, 3.84, 47.56], [0.88, 6.31, 45.62], [0.79, 4.15, 45.6], [4.22, 4.26, 45.64], [4.1, 6.14, 45.63], [2.64, 3.66, 44.84], [2.55, 1.76, 44.76], [5.93, 6.63, 44.8], [5.88, 3.84, 44.76], [2.59, 6.34, 42.86], [2.54, 4.16, 42.85], [5.94, 4.25, 42.87], [5.84, 6.14, 42.81], [4.37, 3.67, 42.01], [4.27, 1.77, 41.95], [0.64, 6.64, 41.97], [0.58, 3.84, 41.95], [4.27, 6.34, 40.05], [4.23, 4.16, 40.03], [0.6, 4.25, 40.05], [0.49, 6.14, 39.99], [6.05, 3.67, 39.2], [5.96, 1.77, 39.14], [2.32, 6.64, 39.15], [2.27, 3.84, 39.14], [5.96, 6.34, 37.23], [5.91, 4.16, 37.22], [2.28, 4.25, 37.24], [2.18, 6.14, 37.18], [0.71, 3.67, 36.38], [0.61, 1.77, 36.32], [4.0, 6.64, 36.34], [3.95, 3.84, 36.32], [0.67, 6.31, 34.44], [0.61, 4.14, 34.41], [3.99, 4.26, 34.42], [3.91, 6.15, 34.33], [2.43, 3.67, 33.54], [2.36, 1.77, 33.5], [5.79, 6.64, 33.56], [5.67, 3.86, 33.55], [2.28, 6.35, 31.59], [2.21, 4.14, 31.57], [5.66, 4.24, 31.67], [5.74, 6.14, 31.52], [4.06, 3.75, 30.84], [4.17, 1.82, 30.78], [0.43, 6.89, 30.52], [0.2, 3.63, 30.79]], "largest_force_eV_per_A": 0.039}, "notes_on_the_results": {"warnings": ["Lu₂Ti₂O₇'s bare levels, and so the dipole, are those of its partly filled plane, and may be far from a real surface's. So may the line-up, where the crystals hardly bond.", "The crystals have begun to react or mix, and the values include that. These atoms have lost at least half of their shortest bonds to their own crystal, and are bonded to the other: 1 O of Lu₂Ti₂O₇ (from Ti to Al)."]}, "run_times": ["structure search with the learned potential PET-MAD and D3 (244 atoms): 617 s on 16 vCPUs (AMD EPYC).", "r²SCAN+rVV10 potentials and edges of a bulk crystal in our DFT code (22 atoms): 30 s on 16 vCPUs (AMD EPYC).", "HSE06 band edges of a bulk crystal in our DFT code (22 atoms): 35 s on 60 vCPUs (AMD EPYC).", "r²SCAN+rVV10 potentials and edges of a bulk crystal in our DFT code (8 atoms): 4 s on 16 vCPUs (AMD EPYC).", "HSE06 band edges of a bulk crystal in our DFT code (8 atoms): 5 s on 16 vCPUs (AMD EPYC).", "r²SCAN+rVV10 relaxation of a slab in our DFT code, 4 runs (132 to 244 atoms): 916 to 10,187 s each on 16 vCPUs (Intel Xeon).", "r²SCAN+rVV10 single point of a slab in our DFT code, 2 runs (132 to 244 atoms): 259 to 5,603 s each on 16 vCPUs (Intel Xeon).", "r²SCAN+rVV10 relaxation of a slab in our DFT code (112 atoms): 101 s on 16 vCPUs (Intel Xeon).", "r²SCAN+rVV10 single point of a slab in our DFT code (112 atoms): 37 s on 16 vCPUs (Intel Xeon)."]}